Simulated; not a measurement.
{"formula": "Mg3VNi2", "space_group": "Fd-3m", "property": "magnetic ground state among collinear orders", "method": {"name": "r²SCAN", "program": "dft", "known_error": "On metals of V to Ni other than oxides and halides in our tests, it told rightly whether a magnet has a net moment or is an antiferromagnet in 82 of 96, made strong magnets' net moments 14% too large on average, and gave moments to 13 of 22 that have no magnetic order. Its competing phases and elements may have used any of our builds. Put on one zero, their energies agreed within 0.13 meV per atom in nine of ten, but about one magnetic run in fifty ended in another state."}, "notes": ["The moments are spins alone, and a site's is that within a sphere whose radius is about 0.4 of its atom's shortest bond.", "Plain r²SCAN's moments in the antiferromagnetic metals that we tested were about right where the measured ones are large, but 1 to 2 μB too high where those are about 2 μB or less. Plain r²SCAN also gives moments, small or large, to many metals that have no magnetic order."], "caution": "Some of these results are doubtful; see the notes after them.", "structure": {"origin_choice": 2, "cell": {"a": 11.411}, "sites": [["Mg", "48f", 0.4303, 0.125, 0.125], ["V", "16c", 0, 0, 0], ["Ni", "32e", 0.2034, 0.2034, 0.2034]], "relaxed_in": "r²SCAN", "starting_structure": "a guess, made by putting other elements into another crystal's structure, and relaxing or resizing it with learned potentials"}, "values": {"magnetic_order": "antiferromagnetic", "kind_of_order_is_decided_in_this_method": true, "net_moment_μB_per_formula_unit": 0.0, "site_moments_μB": {"V": [1.13, -1.13], "Ni": [0.05, -0.05]}, "list_of_orders": [{"order": "the ground state's order (spins opposed in 2/3 of the V–V pairs at 4.03 Å and 2/3 at 6.99 Å)", "energy_meV_per_magnetic_atom": -56}, {"order": "spins opposed in half of the V–V pairs at 4.03 Å and half at 6.99 Å", "energy_meV_per_magnetic_atom": -40}, {"order": "spins opposed in 2/3 of the V–V pairs at 4.03 Å and 1/3 at 6.99 Å", "energy_meV_per_magnetic_atom": -32}, {"order": "spins opposed in 1/3 of the V–V pairs at 4.03 Å and 2/3 at 6.99 Å (0.9 μB on V)", "energy_meV_per_magnetic_atom": -18.6}, {"order": "parallel spins (0.8 μB on V)", "energy_meV_per_magnetic_atom": 0}]}, "ground_state": {"method": "r²SCAN", "program": "dft", "energy_above_hull_meV_per_atom": 0}, "notes_on_the_results": {"notes": ["By their coarse meshes of k-points, the list's energies can be several meV off.", "Spins are opposed in 2/3 of the V–V pairs at 4.03 Å. The spins form alternating (100) layers, 2.9 Å apart.", "This is the lowest state found from six collinear starts. The list's distances and energies, per V, are from rougher runs with fewer k-points, on the structure relaxed from parallel spins. With the full k-points, and relaxed only where that promised a gain, this state lies 58 meV per V below parallel spins. Relaxing this order promised next to no gain, so its structure is the one to which the parallel start relaxed. The list leaves out the state without moments, which lies at +22."]}}